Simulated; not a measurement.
{"series": "Adsorption of compounds of Al on fluorinated monoclinic HfO₂(001), with 7.6 bridging F per nm², beyond DFT", "what_changes": "the ligands", "about": "These values are gathered from the members' own records, and the series may have further members that aren't given here. A pair of members is compared in the methods that have both. The methods disagree on it if two put it in opposite orders, each by more than any stated margin, and it's otherwise too close to tell if one is within that margin. Signs are counted likewise. A percentage is null where the mean size is within the margin. Agreement between methods doesn't show that they're right.", "quantities": [{"quantity": "adsorption energy, in eV", "methods_and_checks": ["Plane-wave PAW DFT, with one adsorbate in a periodic slab's cell. A learned potential proposed the poses, r²SCAN+rVV10 relaxed the best, and the other functionals took its lowest structure, which they relaxed again on metals and left as it was elsewhere, so another form may be lower in them. Each value is for the lowest structure found in which the adsorbate stays whole, counted from the clean slab and the free adsorbate, and is negative for binding. A member that reacted in every start, or in effect in its lowest structure, is missing. Reactions weren't searched for and no barrier was calculated, so a member with no remark on a lower product may be only metastable too. Members can also differ in their cell, as each one's coverage shows, and unlike surfaces in their slab's thickness and in how fully they're ended. The methods beyond DFT are single points on r²SCAN+rVV10's structures. The RPA takes the whole slab and PBEsol's orbitals, and rSE adds renormalised single excitations. A CCSD(T)-corrected value is RPA+rSE's on the slab, or failing that r²SCAN+rVV10's, plus CCSD(T)'s difference from it on a capped cluster."], "members": [{"member": "AlCl3", "note": "0.9 per nm²; Al bonded to the surface's O at 1.77 Å; counted from a metastable form of the clean slab; counted from the monomer, though its vapour can be largely dimers; in r²SCAN+rVV10 its class is unchecked against measurements; in RPA+rSE its class is unchecked against measurements", "RPA+rSE": -2.36, "RPA": -2.16, "r²SCAN+rVV10": -2.41, "rev-vdW-DF2": -2.02, "RPBE-D3": -1.72, "HSE06-D3": -2.52, "ωB97M-V": -2.48}, {"member": "AlMe2Cl", "note": "0.9 per nm²; Cl bonded to the surface's Hf at 2.60 Å; counted from a metastable form of the clean slab; counted from the monomer, though its vapour can be largely dimers; in r²SCAN+rVV10 its class is unchecked against measurements; in RPA+rSE its class is unchecked against measurements", "RPA+rSE": -2.12, "RPA": -1.94, "r²SCAN+rVV10": -2.15, "rev-vdW-DF2": -1.82, "RPBE-D3": -1.63, "HSE06-D3": -2.24, "ωB97M-V": -2.2}, {"member": "AlMe3", "note": "0.9 per nm²; C bonded to the surface's Hf at 2.45 Å; counted from a metastable form of the clean slab; counted from the monomer, though its vapour can be largely dimers; in r²SCAN+rVV10 its class is unchecked against measurements; in RPA+rSE its class is unchecked against measurements", "RPA+rSE": -1.68, "RPA": -1.53, "r²SCAN+rVV10": -1.77, "rev-vdW-DF2": -1.41, "RPBE-D3": -1.27, "HSE06-D3": -1.84, "ωB97M-V": -1.79}], "agreement": {"margin": 0.05, "all methods": {"on_each_member's_sign": {"agree": 3, "disagree": 0}, "on_each_pair's_order": {"agree": 3, "disagree": 0}}, "RPA against RPA+rSE": {"on_each_member's_sign": {"agree": 3, "disagree": 0}, "on_each_pair's_order": {"agree": 3, "disagree": 0}, "mean_difference": 0.177, "mean_absolute_difference_as_percent_of_the_mean_size": 8.6, "mean_absolute_difference_in_changes_between_members_as_percent_of_their_mean_size": 7.4}, "r²SCAN+rVV10 against RPA+rSE": {"on_each_member's_sign": {"agree": 3, "disagree": 0}, "on_each_pair's_order": {"agree": 3, "disagree": 0}, "mean_difference": -0.0567, "mean_absolute_difference_as_percent_of_the_mean_size": 2.8, "mean_absolute_difference_in_changes_between_members_as_percent_of_their_mean_size": 8.8}, "rev-vdW-DF2 against RPA+rSE": {"on_each_member's_sign": {"agree": 3, "disagree": 0}, "on_each_pair's_order": {"agree": 3, "disagree": 0}, "mean_difference": 0.303, "mean_absolute_difference_as_percent_of_the_mean_size": 14.8, "mean_absolute_difference_in_changes_between_members_as_percent_of_their_mean_size": 10.3}, "RPBE-D3 against RPA+rSE": {"on_each_member's_sign": {"agree": 3, "disagree": 0}, "on_each_pair's_order": {"agree": 3, "disagree": 0}, "mean_difference": 0.513, "mean_absolute_difference_as_percent_of_the_mean_size": 25.0, "mean_absolute_difference_in_changes_between_members_as_percent_of_their_mean_size": 33.8}, "HSE06-D3 against RPA+rSE": {"on_each_member's_sign": {"agree": 3, "disagree": 0}, "on_each_pair's_order": {"agree": 3, "disagree": 0}, "mean_difference": -0.147, "mean_absolute_difference_as_percent_of_the_mean_size": 7.1, "mean_absolute_difference_in_changes_between_members_as_percent_of_their_mean_size": 5.9}, "ωB97M-V against RPA+rSE": {"on_each_member's_sign": {"agree": 3, "disagree": 0}, "on_each_pair's_order": {"agree": 3, "disagree": 0}, "mean_difference": -0.103, "mean_absolute_difference_as_percent_of_the_mean_size": 5.0, "mean_absolute_difference_in_changes_between_members_as_percent_of_their_mean_size": 5.9}}}]}